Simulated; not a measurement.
{"formula": "Gd4Zr3O12", "space_group": "P-1", "property": "phonon spectrum", "method": {"name": "harmonic phonons by finite displacements in r²SCAN", "program": "The DFT code for the forces and phonopy 4.13 for the interpolation, with our own scripts for the force constants and sums", "known_error": "In our tests of r²SCAN on magnetic insulators, mostly with a U, the highest optical frequency at Γ, without any longitudinal shift, was typically 1% from the measured one and at worst 35% (17 crystals), and the entropy, which lacks the spins' part, up to 22% too low (4)."}, "notes": ["The force constants are from frozen waves at 8 distinct wavevectors, on a superlattice that is at least 12 Å across.", "The LO–TO splitting is from Born charges and ε∞ found by perturbation theory with PBEsol, on the crystal as relaxed in PBEsol, so the longitudinal modes and the highest frequency are less sure than the rest.", "The optical frequencies at Γ are without the shift of the longitudinal modes.", "The sums over the modes are given whether or not the crystal survives to each temperature, and leave out anharmonicity, thermal expansion and the spins' part.", "An instability between the calculated wavevectors could be missed, as could a weak one to a uniform strain.", "The Debye temperature is that of a Debye spectrum with the same mean frequency, and can lie far from the usual one, which rests on the sound waves.", "The dispersion's lines are in the reciprocal axes of the conventional cell, and run from Γ up to the wave that doubles the primitive cell. A point with * is interpolated, which is least sure for the lowest branches, and can make a real mode imaginary. At ζ = 0 the longitudinal modes have their shift for that direction. Only the lowest and the highest modes are listed, and … stands for the rest.", "Wavevectors q are in the reciprocal axes of the conventional cell.", "The remaining notes are on the crystal's structure and ground state.", "The gap in r²SCAN is typically 20 to 30% too narrow, by our tests.", "r²SCAN can choose the wrong magnetic order, or give one to a crystal that really has none."], "caution": "The crystal's structure or ground state is in some doubt; see the notes after the results.", "values": {"has_imaginary_modes": false, "highest_frequency_cm-1": 716, "optical_frequencies_at_gamma_cm-1": [74, 78, 78, 84, 90, 98, 101, 104, 108, 108, 115, 116, 119, 121, 128, 129, 136, 142, 144, 146, 154, 159, 164, 167, 173, 175, 179, 181, 187, 189, 194, 203, 205, 211, 223, 223, 224, 230, 243, 247, 257, 265, 266, 268, 273, 282, 282, 286, 290, 298, 299, 308, 313, 315, 315, 324, 328, 328, 331, 340, 341, 346, 349, 351, 359, 360, 364, 370, 370, 379, 381, 388, 392, 394, 399, 403, 406, 409, 419, 422, 431, 442, 451, 458, 464, 469, 477, 483, 483, 498, 500, 502, 508, 510, 521, 533, 538, 538, 553, 556, 569, 575, 595, 607, 616, 623, 641, 651, 664, 700, 707], "highest_longitudinal_frequency_at_gamma_cm-1": 714, "frequencies_at_zone_boundary_cm-1": {"q = (0, 0, 1/2)": [40, 44, 44, 46, 70, 76, 86, 96, 100, 101, 101, 110, 112, 112, 114, 118, 123, 124, 129, 131, 139, 145, 147, 155, 160, 162, 168, 171, 175, 178, 184, 187, 189, 192, 206, 211, 215, 222, 223, 228, 232, 244, 253, 257, 263, 266, 272, 276, 284, 287, 290, 300, 302, 304, 307, 310, 312, 320, 321, 325, 332, 335, 338, 348, 351, 351, 352, 360, 360, 364, 364, 380, 384, 384, 390, 390, 402, 406, 410, 412, 418, 419, 432, 434, 450, 457, 465, 468, 479, 484, 488, 493, 499, 505, 505, 509, 519, 529, 536, 539, 542, 556, 564, 576, 592, 607, 619, 622, 626, 641, 662, 665, 701, 716], "q = (1/2, 1/2, 0)": [62, 70, 81, 86, 89, 91, 92, 98, 102, 104, 104, 108, 114, 114, 119, 121, 121, 122, 127, 129, 134, 137, 138, 141, 144, 156, 156, 173, 179, 189, 189, 197, 200, 207, 212, 216, 218, 222, 223, 228, 232, 235, 237, 241, 251, 257, 260, 276, 278, 282, 284, 285, 287, 298, 302, 302, 308, 309, 310, 321, 326, 328, 335, 345, 345, 349, 354, 355, 360, 366, 368, 382, 383, 391, 397, 397, 401, 406, 410, 416, 418, 419, 436, 439, 443, 446, 462, 466, 474, 475, 489, 502, 506, 506, 515, 522, 523, 525, 526, 536, 555, 559, 568, 573, 595, 610, 610, 639, 640, 654, 659, 671, 699, 699], "q = (0, 1/2, 0)": [64, 75, 76, 80, 80, 83, 88, 96, 100, 100, 102, 102, 109, 113, 118, 121, 122, 126, 126, 129, 138, 145, 145, 147, 148, 156, 159, 164, 173, 178, 187, 189, 193, 199, 204, 215, 216, 218, 223, 223, 239, 242, 254, 259, 262, 263, 274, 275, 276, 276, 281, 296, 299, 302, 305, 309, 309, 310, 317, 324, 330, 331, 336, 336, 344, 345, 354, 356, 365, 371, 373, 379, 383, 390, 390, 401, 401, 408, 409, 411, 426, 436, 439, 440, 444, 445, 454, 457, 470, 478, 480, 495, 497, 512, 516, 518, 522, 526, 529, 538, 552, 558, 568, 570, 602, 608, 614, 629, 639, 645, 658, 664, 699, 702], "q = (1/2, 1/2, 1/2)": [66, 75, 78, 81, 89, 92, 94, 94, 102, 105, 107, 111, 112, 115, 116, 117, 122, 124, 130, 132, 135, 137, 137, 144, 144, 147, 160, 170, 178, 185, 193, 196, 203, 206, 210, 215, 219, 221, 226, 229, 233, 233, 240, 243, 251, 258, 260, 270, 271, 274, 286, 289, 293, 301, 304, 304, 312, 313, 318, 318, 322, 324, 329, 337, 340, 350, 350, 359, 367, 368, 370, 379, 385, 392, 395, 396, 398, 406, 409, 417, 424, 428, 429, 434, 442, 449, 466, 466, 469, 470, 494, 501, 507, 508, 515, 517, 523, 525, 533, 535, 553, 553, 569, 575, 598, 601, 622, 634, 645, 654, 659, 670, 698, 699], "q = (0, 1/2, 1/2)": [66, 72, 75, 80, 83, 84, 90, 94, 96, 99, 103, 106, 108, 110, 113, 116, 120, 132, 134, 136, 141, 141, 144, 149, 151, 158, 160, 166, 177, 178, 180, 185, 193, 194, 204, 210, 221, 222, 224, 228, 232, 242, 256, 260, 262, 265, 268, 272, 276, 283, 284, 291, 292, 301, 304, 307, 313, 314, 318, 326, 328, 331, 331, 341, 343, 345, 349, 358, 367, 372, 376, 377, 382, 391, 393, 396, 400, 406, 409, 420, 424, 427, 441, 441, 444, 448, 454, 458, 466, 477, 492, 493, 503, 509, 512, 518, 519, 526, 527, 539, 547, 557, 567, 585, 595, 601, 627, 629, 631, 649, 658, 661, 700, 701], "q = (1/2, 0, 0)": [68, 74, 80, 80, 85, 85, 92, 96, 98, 103, 104, 105, 105, 109, 112, 119, 125, 130, 131, 133, 135, 142, 143, 151, 154, 160, 162, 165, 170, 170, 184, 194, 199, 207, 211, 217, 217, 219, 228, 229, 232, 237, 237, 244, 251, 262, 268, 277, 281, 284, 287, 293, 293, 298, 302, 303, 313, 313, 317, 319, 322, 336, 336, 342, 345, 345, 346, 359, 361, 362, 368, 376, 381, 386, 390, 392, 405, 406, 415, 418, 425, 435, 436, 444, 451, 458, 459, 464, 468, 477, 485, 495, 501, 504, 509, 514, 520, 521, 537, 542, 564, 569, 574, 590, 592, 598, 603, 606, 637, 654, 664, 667, 700, 702], "q = (1/2, 0, 1/2)": [70, 74, 76, 81, 81, 87, 93, 95, 99, 101, 102, 103, 104, 110, 117, 123, 124, 126, 128, 133, 138, 141, 148, 152, 156, 157, 162, 165, 174, 176, 185, 189, 197, 199, 203, 214, 216, 225, 225, 229, 236, 238, 240, 247, 254, 259, 270, 272, 280, 284, 288, 296, 297, 299, 302, 305, 306, 312, 319, 322, 323, 330, 336, 340, 347, 350, 353, 357, 359, 361, 367, 379, 383, 388, 390, 396, 401, 402, 407, 419, 423, 436, 439, 441, 452, 456, 463, 464, 468, 476, 486, 496, 499, 508, 508, 511, 520, 523, 536, 539, 565, 570, 581, 585, 594, 596, 598, 606, 642, 654, 663, 667, 697, 705]}, "dispersion_cm-1": {"(ζ, 0, 0)": {"ζ = 0": [0, 0, 0, 74, 78, 78, 85, 90, 98, 101, 103, 108, 108, 116, 116, 119, 121, "…", 641, 653, 664, 700, 707], "ζ = 1/4*": [43, 45, 72, 77, 81, 83, 92, 92, 96, 102, 103, 108, 109, 111, 114, "…", 650, 658, 666, 700, 705], "ζ = 1/2": [68, 74, 80, 80, 85, 85, 92, 96, 98, 103, 104, 105, 105, 109, 112, "…", 654, 664, 667, 700, 702]}, "(0, ζ, 0)": {"ζ = 0": [0, 0, 0, 74, 78, 78, 84, 90, 98, 101, 103, 108, 108, 115, 116, 119, 121, "…", 641, 651, 664, 700, 708], "ζ = 1/4*": [42, 45, 65, 72, 80, 82, 88, 94, 99, 100, 104, 105, 107, 112, 115, "…", 642, 654, 664, 700, 705], "ζ = 1/2": [64, 75, 76, 80, 80, 83, 88, 96, 100, 100, 102, 102, 109, 113, 118, 121, "…", 645, 658, 664, 699, 702]}, "(0, 0, ζ)": {"ζ = 0": [0, 0, 0, 74, 78, 78, 84, 90, 98, 101, 103, 108, 111, 116, 116, 119, 121, "…", 641, 660, 664, 700, 714], "ζ = 1/4*": [22, 23, 39, 62, 64, 83, 91, 94, 96, 102, 104, 107, 110, 114, 117, "…", 641, 661, 665, 701, 715], "ζ = 1/2": [40, 44, 44, 46, 70, 76, 86, 96, 100, 101, 101, 110, 112, 112, 114, "…", 641, 662, 665, 701, 716]}}, "density_of_states": {"bin_width_cm-1": 40, "percent_of_modes": [0, 3, 11, 9, 7, 7, 6, 9, 8, 7, 6, 6, 6, 4, 3, 3, 3, 2]}, "mean_frequency_cm-1": 325, "mean_frequency_by_element_cm-1": {"Gd": 142, "Zr": 219, "O": 412}, "debye_temperature_of_the_mean_frequency_K": 623, "widest_gap_cm-1": 26, "branch_groups": [{"branches": 112, "range_cm-1": [0, 671], "kinetic_energy_percent": {"O": 63, "Gd": 21, "Zr": 16}}, {"branches": 2, "range_cm-1": [697, 716], "kinetic_energy_percent": {"O": 98}}], "zero_point_energy_meV_per_atom": 60.4, "vibrational_free_energy_meV_per_atom": {"50 K": 60, "100 K": 59, "200 K": 49, "298 K": 31, "600 K": -60, "1000 K": -238}, "vibrational_entropy_J_per_K_mol_atoms": {"50 K": 1.4, "100 K": 5.2, "200 K": 13.7, "298 K": 20.9, "600 K": 36.2, "1000 K": 48.5}, "isochoric_heat_capacity_J_per_K_mol_atoms": {"50 K": 3.1, "100 K": 8.4, "200 K": 16.1, "298 K": 19.9, "600 K": 23.4, "1000 K": 24.4}, "isochoric_specific_heat_at_298_K_J_per_g_K": 0.345, "mean_on_site_force_constant_N_per_m": {"Gd": 239, "Zr": 323, "O": 179}, "rms_displacement_along_one_axis_at_298_K_Å": {"Gd": 0.064, "Zr": 0.063, "O": 0.079}, "rms_displacement_along_one_axis_at_0_K_Å": {"Gd": 0.03, "Zr": 0.033, "O": 0.055}, "rms_displacement_by_axis_at_298_K_Å": {"Gd": {"a": 0.064, "b": 0.065, "c": 0.065}, "Zr": {"a": 0.06, "b": 0.063, "c": 0.065}, "O": {"a": 0.076, "b": 0.08, "c": 0.081}}}, "structure": {"cell": {"a": 6.422, "b": 6.518, "c": 12.87, "alpha": 99.2, "beta": 99.13, "gamma": 99.34}, "sites": [["Gd", "2i", 0.1152, 0.1327, 0.4005], ["Gd", "2i", 0.1917, 0.3887, 0.6819], ["Gd", "2i", 0.206, 0.3897, 0.1811], ["Gd", "2i", 0.3567, 0.6973, 0.9489], ["Zr", "2i", 0.1075, 0.1424, 0.9049], ["Zr", "2i", 0.3524, 0.6711, 0.448], ["Zr", "2i", 0.4901, 0.9928, 0.7464], ["O", "2i", 0.0612, 0.8344, 0.9618], ["O", "2i", 0.0684, 0.4113, 0.8431], ["O", "2i", 0.0926, 0.8176, 0.462], ["O", "2i", 0.0965, 0.4367, 0.3434], ["O", "2i", 0.1804, 0.0554, 0.7185], ["O", "2i", 0.187, 0.0316, 0.2046], ["O", "2i", 0.313, 0.3994, 0.0261], ["O", "2i", 0.3297, 0.4224, 0.5325], ["O", "2i", 0.4194, 0.0733, 0.9043], ["O", "2i", 0.4289, 0.7017, 0.2962], ["O", "2i", 0.4284, 0.685, 0.7788], ["O", "2i", 0.479, 0.1168, 0.41]], "relaxed_in": "r²SCAN", "starting_structure": "a guess, made by putting other elements into another crystal's structure, and relaxing or resizing it with learned potentials"}, "ground_state": {"method": "r²SCAN", "program": "dft", "energy_above_hull_meV_per_atom": 11, "magnetic_order": "antiferromagnetic", "kind_of_order_is_decided_in_this_method": false}, "notes_on_the_results": {"notes": ["The zone's boundary is listed only where a wave doubles the cell. The softest mode there has 60% of its kinetic energy on Gd, 22% on Zr and 18% on O. O moves furthest.", "The forces are those of its calculated antiferromagnetic order at 0 K.", "The remaining notes are on the crystal's structure and ground state.", "The crystal lies 11 meV per atom above another structure of this formula, one built by analogy with a form of Y₄Zr₃O₁₂, in space group P-1 too but with its atoms arranged differently.", "The magnetic order is undecided, since the lowest states are too close to rank with confidence."]}, "run_times": {"this_property": ["r²SCAN single point, 523 runs (spin-polarised): from 48 s (38 atoms, 32 k-points) to 6.8 min (76 atoms, 16 k-points) on 16 vCPUs (Intel Xeon), summing to 23 h.", "PBEsol single point, 2 runs (38 atoms, spin-polarised): 19 s (24 k-points) and 72 s (100 k-points) on 16 vCPUs (AMD EPYC).", "PBEsol relaxation (38 atoms, 24 k-points, spin-polarised, 7 steps): 54 s on 16 vCPUs (AMD EPYC).", "PBEsol single point with band energies, 2 runs (38 atoms, 100 k-points, spin-polarised): 1.9 min (bands at 60 k-points) and 2.1 min (bands at 108 k-points) on 16 vCPUs (AMD EPYC).", "PBEsol DFPT permittivity and Born charges with their ground state (38 atoms, 24 k-points, further k-points of its own for the field's response, spin-polarised): 4.5 min on 16 vCPUs (Intel Xeon).", "phonopy, phonon spectrum and thermal properties from given force constants (38 atoms): 19 s on 4 vCPUs (AMD EPYC).", "phonopy, phonon density of states from given force constants (38 atoms): 8 s on 4 vCPUs (AMD EPYC).", "phonopy, phonon dispersion from given force constants (38 atoms): 2 s on 4 vCPUs (AMD EPYC).", "Together these used 373 vCPU-hours."]}}